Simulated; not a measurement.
{"property": "segregation of a dopant, solute or vacancy to a planar fault", "host": "W", "host_structure": "bcc", "fault": "coherent twin boundary on (1 1 2)", "guest": "Re on a site of W", "series": ["Guests on sites of W at the coherent twin boundary on (1 1 2) in bcc W"], "definition": "A segregation energy is that of the cell with the guest at a site, less that with it at the reference, 9.1 Å from the fault's middle. A negative one means that the fault binds the guest. The crystal is mirrored across the boundary.", "method": "r²SCAN, with plane waves and PAW, in a fixed periodic cell of 168 sites, in which the faults lie 18 Å apart and the guest 9.0 Å from its images. The learned potential PET-MAD, which knows no charge, relaxed 15 starts, with the guest or its neighbours pushed off each site. r²SCAN relaxed every atom, from each ideal site, keeping each start's symmetry, with each grain's centre held sideways, and also the joint centre of the two twin planes. The plane waves faded out smoothly about a cutoff of 420 eV, with Gaussian smearing of 0.2 eV, and energies are taken to zero width. It was relaxed on 4×4×1 k-points, and its energy is on 7×7×2. The DFT code's search for lower electronic states ran on each final structure, on the coarser mesh, and included magnetic ones. PBEsol and RPBE repeated the main sites as single points on r²SCAN's structures, at 330 and 330 eV. The structures were scaled by 0.995 for PBEsol and 1.009 for RPBE, which brings the pure host to that functional's own volume. There is no spin–orbit coupling, and no vibration or temperature. Neighbours are listed out to 3.35 Å, or to 1.22 times the nearest one's distance if that is more.", "known_errors": "These segregation energies haven't been checked against measurements. Wider or longer cells, or denser k-meshes, moved the energies of ten substitutional solutes in nonmagnetic elemental metals by 0.005 eV (5%) on average, and at most by 0.02. Larger cells weren't tried in compounds. A search with three times the starts and no symmetry changed one of 13 cases drawn at random, none of them an interstitial, by over 0.01 eV. That was Ni in TiN, by 0.06, which can leave its site in several directions. A metal's expansion is an estimate, corrected by the finer mesh's stress and a guessed stiffness, and can differ by 0.05 Å from its relaxed structure's.", "segregation_energy_on_the_site_nearest_the_fault's_middle_eV": {"r2SCAN": -0.154, "PBEsol": -0.163, "RPBE": -0.153}, "agreement": "The methods agree on the sign. They span 0.01, or 6% of their mean size.", "lowest_site_near_the_fault": {"height_ang": -1.37, "segregation_energy_eV": {"r2SCAN": -0.224, "PBEsol": -0.228, "RPBE": -0.219}}, "sites": [{"height_ang": 0.0, "segregation_energy_eV": {"r2SCAN": -0.154, "PBEsol": -0.163, "RPBE": -0.153}, "r2SCAN": {"without_the_guest": {"neighbours_ang": "2 W at 2.744, 6 W at 2.787, 4 W at 3.190, 2 W at 3.215", "bader_charge_e": 0.02}, "neighbours_ang": "1 W at 2.733, 1 W at 2.739, 2 W at 2.768, 4 W at 2.776, 4 W at 3.187, 2 W at 3.213", "move_off_the_site_ang": 0.0, "bader_charge_e": -0.67, "segregation_on_the_coarser_mesh_eV": -0.157}}, {"height_ang": -1.37, "segregation_energy_eV": {"r2SCAN": -0.224, "PBEsol": -0.228, "RPBE": -0.219}, "r2SCAN": {"without_the_guest": {"neighbours_ang": "1 W at 2.721, 2 W at 2.729, 3 W at 2.743, 2 W at 2.788, 1 W at 3.154, 2 W at 3.161, 2 W at 3.190", "bader_charge_e": -0.02}, "neighbours_ang": "1 W at 2.697, 2 W at 2.710, 2 W at 2.726, 1 W at 2.743, 2 W at 2.793, 1 W at 3.126, 2 W at 3.147, 2 W at 3.185", "move_off_the_site_ang": 0.03, "bader_charge_e": -0.7, "segregation_on_the_coarser_mesh_eV": -0.231}}, {"height_ang": -2.63, "segregation_energy_eV": {"r2SCAN": -0.096}, "r2SCAN": {"without_the_guest": {"neighbours_ang": "2 W at 2.729, 3 W at 2.743, 2 W at 2.752, 1 W at 2.785, 4 W at 3.163, 1 W at 3.172, 1 W at 3.215", "bader_charge_e": 0.0}, "neighbours_ang": "2 W at 2.720, 2 W at 2.738, 3 W at 2.746, 1 W at 2.774, 2 W at 3.149, 3 W at 3.162, 1 W at 3.210", "move_off_the_site_ang": 0.01, "bader_charge_e": -0.7, "segregation_on_the_coarser_mesh_eV": -0.102}}, {"height_ang": -7.81, "segregation_energy_eV": {"r2SCAN": -0.004}, "r2SCAN": {"without_the_guest": {"neighbours_ang": "7 W at 2.745, 1 W at 2.749, 6 W at 3.170", "bader_charge_e": 0.0}, "neighbours_ang": "7 W at 2.739, 1 W at 2.743, 6 W at 3.163", "move_off_the_site_ang": 0.0, "bader_charge_e": -0.72, "segregation_on_the_coarser_mesh_eV": -0.004}}, {"height_ang": -9.11, "role": "the reference", "stands_at_eV": 0.0, "r2SCAN": {"without_the_guest": {"neighbours_ang": "8 W at 2.745, 6 W at 3.169", "bader_charge_e": 0.0}, "neighbours_ang": "8 W at 2.740, 6 W at 3.162", "move_off_the_site_ang": 0.0, "bader_charge_e": -0.71}}], "relaxation_volume_at_the_reference_from_the_cell's_pressure_r2SCAN_ang3": -1.1, "clean_fault_r2SCAN": {"energy_mJ_per_m2": 827, "expansion_along_the_normal_ang": 0.09, "volume_for_each_site_ang3": 16.0}, "perfect_crystal_r2SCAN": {"space_group": "Im-3m (229)", "unstrained_cell_to_which_the_indices_refer": {"a_ang": 3.169, "b_ang": 3.169, "c_ang": 3.169, "alpha": 90.0, "beta": 90.0, "gamma": 90.0}, "bulk_modulus_at_fixed_shape_and_sites_GPa": 319}, "structures_r2SCAN": {"about": "The atoms are those nearest the guest, in Å from it, with z along the fault's normal.", "cell_ang": [[0.0, -8.963, 0.0], [8.233, 4.482, 0.0], [0.0, 0.0, 36.425]], "at_a_height_of_0.0_ang": ["Re 0.000 0.000 0.000", "W -2.733 0.000 0.000", "W 2.739 0.000 0.000", "W -0.895 0.000 -2.620", "W -0.895 0.000 2.620", "W 0.932 -2.232 -1.363", "W 0.932 -2.232 1.363", "W 0.932 2.232 -1.363", "W 0.932 2.232 1.363", "W -1.807 2.242 -1.365", "W -1.807 2.242 1.365", "W -1.807 -2.242 -1.365", "W -1.807 -2.242 1.365", "W 1.846 0.000 -2.630", "W 1.846 0.000 2.630", "W 0.007 4.482 0.000", "W -3.640 0.000 -2.628", "W -3.640 0.000 2.628", "W 3.679 -2.240 -1.368", "W 3.679 -2.240 1.368", "W 3.679 2.240 -1.368", "W 3.679 2.240 1.368", "W 0.026 -2.239 -3.927", "W 0.026 -2.239 3.927", "W 0.026 2.239 -3.927", "W 0.026 2.239 3.927"], "at_the_reference": ["Re 0.000 0.000 0.000", "W -0.912 2.236 1.291", "W 0.912 2.236 -1.291", "W -0.912 -2.236 1.291", "W 0.912 -2.236 -1.291", "W 2.740 0.000 0.000", "W -2.740 0.000 0.000", "W -0.917 0.000 -2.583", "W 0.917 0.000 2.583", "W -1.823 0.000 2.582", "W 1.823 0.000 -2.582", "W -1.827 2.237 -1.291", "W 1.827 2.237 1.291", "W -1.827 -2.237 -1.291", "W 1.827 -2.237 1.291", "W -3.657 -2.240 1.292", "W 3.657 2.240 -1.292", "W -3.657 2.240 1.292", "W 3.657 -2.240 -1.292", "W 0.007 2.239 3.881", "W -0.007 2.239 -3.881", "W 0.007 -2.239 3.881", "W -0.007 -2.239 -3.881", "W 3.660 0.000 2.586", "W -3.660 0.000 -2.586", "W 0.000 -4.482 0.000"]}, "run_times": ["r²SCAN relaxation of the perfect crystal, in the DFT code (1 atoms): 11 s on 8 vCPUs (AMD EPYC).", "a search of a boundary's structures on the learned potential PET-MAD (28 atoms): 39 s on 16 vCPUs (Intel Xeon).", "r²SCAN relaxation of a fault, with single points of it and of the perfect crystal, in the DFT code (28 atoms): 978 s on 16 vCPUs (AMD EPYC).", "a search of a guest's sites and forms on the learned potential PET-MAD (168 atoms): 64 s on 16 vCPUs (AMD EPYC).", "r²SCAN runs of the wide cell without a guest, in the DFT code, 2 runs (168 atoms): 259 to 742 s each on 16 vCPUs (AMD EPYC, Intel Xeon).", "r²SCAN relaxation and single point of a guest at one site, in the DFT code, 5 runs (168 atoms): 1,102 to 2,851 s each on 32 vCPUs (AMD EPYC, Intel Xeon).", "PBEsol search for the perfect crystal's volume, in the DFT code (1 atoms): 5 s on 8 vCPUs (AMD EPYC).", "PBEsol single points on r²SCAN's structures, in the DFT code, 3 runs (168 atoms): 1,207 to 2,442 s each on 16 vCPUs (AMD EPYC 9755, Intel Xeon 6975P-C).", "RPBE search for the perfect crystal's volume, in the DFT code (1 atoms): 5 s on 8 vCPUs (AMD EPYC).", "RPBE single points on r²SCAN's structures, in the DFT code, 3 runs (168 atoms): 1,404 to 2,493 s each on 16 vCPUs (Intel Xeon 6975P-C, Intel Xeon Platinum 8375C)."]}